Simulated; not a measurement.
{"formula": "Ba2PAt", "space_group": "R-3m", "property": "effective masses", "method": {"name": "r²SCAN+rVV10 without spin–orbit coupling or phonons, as the bare bands' conductivity masses, averaged over each edge's carriers at 300 K", "program": "The DFT code and BoltzTraP2 26.3.1"}, "notes": ["A carrier's mass is the harmonic mean over directions.", "The distance to the next band is the least at one k-point, among the states within 0.1 eV of the edge.", "Spin–orbit coupling on its heavy atoms can change the masses markedly.", "Coordinates of k are in the reciprocal axes of the conventional cell.", "The remaining notes are on the crystal's structure and ground state.", "Nearly all the compounds of At from which the hull is built are copies of like elements' compounds, so a missing competing phase is likelier than usual.", "Spin–orbit coupling, left out unless a result names it, is strong in At. In our r²SCAN tests it raised four astatides' formation energies by 0.2 eV per At atom, lowered KAtF₄'s by as much, and narrowed the astatides' gaps by up to 0.9 eV.", "The gap in r²SCAN+rVV10 is typically 20 to 30% too narrow, by our tests."], "caution": "Some of these results are doubtful; see the notes after them.", "structure": {"cell": {"a": 4.747, "c": 25.259}, "sites": [["Ba", "6c", 0, 0, 0.268], ["P", "3a", 0, 0, 0], ["At", "3b", 0, 0, 0.5]], "relaxed_in": "r²SCAN+rVV10", "starting_structure": "a guess, made by putting other elements into another crystal's structure, with its cell estimated from like compounds, by learned potentials and a fit to DFT's volumes"}, "values": {"electron_mass_mₑ": 0.47, "electron_masses_by_direction_mₑ": {"in the ab plane": 0.45, "along c": 0.53}, "electron_density_of_states_mass_mₑ": 1.1, "effective_density_of_conduction_states_at_300_K_per_cm3": 3.1e+19, "conduction_bottom_at": "zone-boundary point k = (0, 0.5, 1)", "distance_to_the_next_conduction_band_eV": 1.6, "hole_mass_mₑ": 7.1, "hole_masses_by_direction_mₑ": {"in the ab plane": 5.8, "along c": 13}, "hole_density_of_states_mass_mₑ": 12, "effective_density_of_valence_states_at_300_K_per_cm3": 1.1e+21, "valence_top_at": "zone-boundary point k = (0, 0.5, 1)", "distance_to_the_next_valence_band_eV": 0.0}, "ground_state": {"method": "r²SCAN+rVV10", "program": "dft", "energy_above_hull_meV_per_atom": 0, "magnetic_order": "none"}, "notes_on_the_results": {"on_the_method": {"known_error": "We have no test on bands as narrow as its holes', whose masses depend strongly on the functional, and whose real carriers often hop as small polarons, while in our tests the electrons' masses of 12 semiconductors were 8% off HSE06's."}}, "run_times": {"this_property": ["r²SCAN+rVV10 single point with band energies, 2 runs (4 atoms, 64 k-points): 20 s (bands at 48 k-points) and 27 s (bands at 98 k-points) on 4 vCPUs (Intel Xeon).", "r²SCAN+rVV10 single point with band energies, 4 runs (4 atoms, 64 k-points): from 9 s (bands at 320 k-points) to 12 s (bands at 257 k-points) on 16 vCPUs (Intel Xeon), summing to 43 s.", "BoltzTraP2, band interpolation and Boltzmann transport (4 atoms, 4 bands, 649 irreducible k-points): 24 s on 4 vCPUs (AMD EPYC).", "Together these used 16 vCPU-minutes."]}}